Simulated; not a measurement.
{"material": "Pm-3m YPt₃(110) on Pnma ThS₂(011)", "family": "metals on semiconductors and insulators", "design": {"substrate": "ThS2", "film": "YPt3", "fit": 1}, "method": "One abrupt interface between two stoichiometric slabs in vacuum, at 0 K, with the film strained to the substrate. Indices are on the axes of each space group's standard setting. Each crystal was relaxed beforehand in r²SCAN+rVV10 in VASP. The learned potential PET-MAD ranked its faces and endings, and with D3 chose the arrangement, and but for magnetic metals and some other magnets set the film's thinning and inner displacements and each slab's far face, which DFT holds as they are. r²SCAN+rVV10 in our DFT code (PAW, 480 eV, dipole correction) relaxed up to 6 Å on each side of the interface, and the same atoms of each slab alone, for up to three pairs of endings. The values are those of the pair with the highest work of separation less the cost of its two cuts, which is the potential's less what the bare slabs gain in DFT. Band edges are those of the unstrained bulk crystals in HSE06, plus any spin–orbit shift from r²SCAN in VASP, lined up by the atoms' potentials in each slab's middle, and followed to the interface along any field there.", "check_against_measurements": {"summary": "The barriers were compared with published measurements on 249 pairs, whatever face was measured and with a pair's two barriers related by its measured gap, and were 0.45 eV off for electrons and 0.53 for holes (root mean square), with the largest misses on wide gaps. Their differences between two substrates under one metal beat predicting none, though for electrons only narrowly without the gaps of over 5 eV, but those between two metals on one substrate didn't: they were 0.44 eV off against 0.38, though 70% of those measured at 0.2 eV or more had the right sign. The works were compared with those of 62 pairs, mostly from liquid drops on ceramics or glass and then raised by 28% (the median by which the solid metals' calculated surface energies exceed their liquids' measured surface tensions), and were 0.76 J/m² too high on average, most of all on nitrides, SiC and diamond, and their differences were worse than predicting none (1.04 against 0.54 J/m²). The dipole is unchecked. Where two metals' barriers were calculated to differ by 0.65 eV or more, the measured difference was typically a third of that, so a ranking of metals is the calculation's, and may not hold in real contacts. The 25 electron barriers that were calculated at 0.6 eV or less, with 1.5 eV or more for holes, were 0.5 eV too low on average. About a fifth of the library was added after this comparison: most of its magnets, ordered alloys and semimetals, every crystal of over 24 atoms, and those with Pr, Nd or a noble gas. Eleven electron barriers with those metals, seven of them Cr's, were then 0.77 eV off, or 0.43 without Cr on BN, which was 2.2 eV too low. Three more were stopped unfinished.", "properties": {"electron barrier": {"bar": "missed, with an error in a change of substrate of 0.63 eV, against a bar of 0.40 and 1.31 for predicting no change", "least_change_taken_as_resolved": "0.65 eV"}, "hole barrier": {"bar": "missed, with an error in a change of substrate of 0.80 eV, against a bar of 0.40 and 1.71 for predicting no change", "least_change_taken_as_resolved": "0.8 eV"}}, "failed": {"a barrier's change between two metals on one substrate": "an error of 0.44 eV, against a bar of 0.40 and 0.38 for predicting no change", "work of separation": "an error in a change of 1.04 J/m², against a bar of 0.45 and 0.54 for predicting no change"}}, "known_limit": "Against measurements of liquid metals on crystals with a gap, this method's works of separation did worse than predicting no change. They are those of ideal, clean faces, and can be many times the measured ones, above all on diamond, SiC and nitrides.", "warnings": ["Nothing tests how far the two crystals would react in time, or whether this interface could be grown. Other faces, endings or oxygen contents can give very different values."], "caution": "Some of these results are doubtful; see the notes after them.", "substrate": {"formula": "ThS2", "space_group": "Pnma", "lattice_lengths_A": [7.269, 4.285, 8.624], "face": "(011)", "cells_in_the_ending": 1, "outer_planes_before_relaxing": "S₂, Th₂S₂ at 1.0 Å, Th₂S₂ at 2.2 Å", "on_the_relaxed_bare_face": "each element's outermost atom lies at a depth of 0.0 Å for S and 1.1 Å for Th", "hse06_gap_eV": 1.65, "r2scan_rvv10_gap_without_spin_orbit_coupling_eV": 1.3, "spin_orbit_coupling_included": true, "bare_ionisation_energy_eV": 6.1, "bare_electron_affinity_eV": 4.45}, "film": {"formula": "YPt3", "space_group": "Pm-3m", "lattice_lengths_A": [4.088, 4.088, 4.088], "face": "(110)", "cells_in_the_ending": 1, "outer_planes_before_relaxing": "Pt₂, YPt at 1.4 Å, Pt₂ at 2.9 Å", "on_the_relaxed_bare_face": "each element's outermost atom lies at a depth of 0.0 Å for Pt and 1.2 Å for Y", "note": "The lattice lengths are the unstrained crystal's, and the bare levels the strained film's.", "bare_work_function_eV": 4.91}, "fit": "3 cells of YPt₃(110) on 1 of ThS₂(011), with [1-11] along [100], in 70.0 Å² and 120 atoms; the film is strained by +2.7% and −3.8% in the plane and +1.1% along its normal", "values": {"electron_barrier_eV": 0.19, "hole_barrier_eV": 1.46, "work_of_separation_J_per_m2": 2.36, "shortest_distance_across_A": 2.26, "interface_dipole_eV": 0.27}, "standard_errors": {}, "definitions": {"electron_barrier_eV": "The substrate's conduction edge less the Fermi level.", "hole_barrier_eV": "The Fermi level less the substrate's valence edge.", "work_of_separation_J_per_m2": "The energy to part the interface into two relaxed slabs, with the film still strained.", "shortest_distance_across_A": "The shortest distance between an atom of the substrate and one of the film.", "interface_dipole_eV": "How far joining raises the film's levels against the substrate's, from where a common vacuum level puts them."}, "search": ["the learned potential PET-MAD, with D3's dispersion, relaxed 32 placings of 3 pairs of endings, and has a work of separation of 2.65 J/m² for this one", "ThS₂ ends, before relaxing and in one cell of its face, in S₂, Th₂S₂ at 1.0 Å, Th₂S₂ at 2.2 Å", "YPt₃ ends, before relaxing and in one cell of its face, in Pt₂, YPt at 1.4 Å, Pt₂ at 2.9 Å"], "other_endings": ["in the same DFT with YPt₃ ending in Pt, YPt at 1.4 Å, Pt₂ at 2.9 Å (the cut goes through a plane of Pt₂, and leaves it partly filled, with Pt), which ranks 0.42 J/m² behind: electron barrier 0.14 eV, hole barrier 1.51 eV, dipole −0.21 eV and work of separation 1.97 J/m², with a bare work function of 4.38 eV for YPt₃ and Pt–S nearest across (its joined cell's furthest atom, of Pt, moved 2.27 Å; less sure, for a rearranged joined cell and a rearranged bare slab)", "in the same DFT with YPt₃ ending in YPt, Pt₂ at 1.4 Å, YPt at 2.9 Å, which ranks 0.92 J/m² behind: electron barrier 0.00 eV, hole barrier 1.65 eV, dipole −1.27 eV and work of separation 1.45 J/m², with a bare work function of 3.18 eV for YPt₃ and Pt–S nearest across (its joined cell's furthest atom, of Pt, moved 1.40 Å; less sure, for charge in r²SCAN's own bands and a rearranged joined cell)"], "bonding": "shortest distance across 2.26 Å (Pt–S, the film's atom first); contacts within 1.17 times their covalent radii and 0.7 Å of both atoms' shortest: Pt–S 10.0 per nm² at 2.26–2.82 Å, Y–S 1.4 per nm² at 2.78 Å, Pt–Th 4.3 per nm² at 2.84–2.95 Å", "structure": {"cell_A": [[7.269, 0.0, 0.0], [0.0, 9.63, 0.0], [0.0, 0.0, 48.0]], "symbols": "S S S S Th Th Th Th S S S S S S S S Th Th Th Th S S S S S S S S Th Th Th Th S S S S S S S S Th Th Th Th S S S S S S S S Th Th Th Th S S S S S S S S Th Th Th Th S S S S Y Pt Pt Pt Y Pt Pt Pt Y Pt Pt Pt Y Pt Pt Pt Y Pt Pt Pt Y Pt Pt Pt Y Pt Pt Pt Y Pt Pt Pt Y Pt Pt Pt Y Pt Pt Pt Y Pt Pt Pt Y Pt Pt Pt", "substrate_atoms": 72, "positions_from_the_learned_potential_A": [[3.07, 9.54, 7.26], [0.56, 4.73, 7.26], [4.8, 2.71, 7.74], [6.1, 7.53, 7.74], [1.59, 7.39, 8.37], [2.05, 2.58, 8.38], [5.2, 0.22, 9.08], [5.7, 5.04, 9.08], [2.89, 5.04, 9.3], [0.75, 0.23, 9.3], [3.65, 7.98, 10.4], [7.25, 3.16, 10.4], [3.37, 1.86, 10.87], [0.26, 6.67, 10.87], [4.74, 4.83, 11.79], [6.17, 0.01, 11.79], [1.71, 9.29, 12.03], [1.93, 4.47, 12.03], [5.46, 2.44, 12.99], [5.45, 7.26, 12.99], [2.62, 6.88, 13.17], [1.02, 2.07, 13.17], [3.84, 0.25, 14.08], [7.06, 5.06, 14.08], [3.43, 3.76, 14.73], [0.21, 8.57, 14.73], [4.65, 6.75, 15.63], [6.25, 1.94, 15.63], [1.81, 1.56, 15.82], [1.82, 6.38, 15.82], [5.46, 4.35, 16.82], [5.45, 9.16, 16.82], [2.62, 8.79, 17.01], [1.02, 3.97, 17.01], [3.84, 2.15, 17.91], [7.06, 6.97, 17.91], [3.43, 5.66, 18.56], [0.21, 0.85, 18.56], [4.65, 8.66, 19.47], [6.25, 3.85, 19.47], [1.81, 3.47, 19.65], [1.82, 8.29, 19.65], [5.46, 6.25, 20.66], [5.45, 1.44, 20.66], [2.62, 1.07, 20.85], [1.02, 5.88, 20.85], [3.84, 4.06, 21.75], [7.06, 8.88, 21.75], [3.43, 7.57, 22.4], [0.21, 2.76, 22.4], [4.65, 0.94, 23.3], [6.25, 5.75, 23.3], [1.81, 5.38, 23.49], [1.82, 0.56, 23.49], [5.5, 8.17, 24.45], [5.41, 3.36, 24.43], [2.6, 2.97, 24.63], [1.05, 7.79, 24.65], [3.87, 5.93, 25.61], [7.05, 1.15, 25.58], [3.49, 9.47, 26.17], [0.18, 4.65, 26.13], [4.51, 2.82, 27.08], [6.41, 7.62, 27.09], [1.92, 7.36, 27.29], [1.77, 2.61, 27.28], [5.66, 0.47, 28.1], [5.38, 5.23, 28.16], [2.47, 4.93, 28.78], [1.19, 0.19, 28.55], [4.31, 7.82, 29.3], [6.82, 3.01, 29.14], [5.23, 4.36, 40.74], [0.38, 2.76, 40.52], [0.36, 5.19, 39.35], [2.83, 3.53, 39.35], [0.38, 2.76, 37.76], [5.23, 4.36, 37.86], [2.81, 3.55, 36.33], [0.38, 5.17, 36.33], [5.23, 4.34, 34.92], [0.4, 2.78, 34.82], [0.42, 5.18, 33.4], [2.81, 3.57, 33.39], [0.54, 2.97, 31.7], [5.25, 4.3, 32.11], [3.1, 3.42, 30.36], [0.79, 6.22, 29.73], [0.38, 7.57, 40.74], [2.81, 5.97, 40.52], [2.79, 8.4, 39.35], [5.25, 6.74, 39.35], [2.8, 5.97, 37.76], [0.38, 7.57, 37.86], [5.23, 6.76, 36.33], [2.8, 8.38, 36.33], [0.38, 7.59, 34.91], [2.79, 5.96, 34.83], [2.78, 8.36, 33.4], [5.2, 6.75, 33.47], [2.86, 5.95, 31.79], [0.43, 7.59, 32.05], [5.65, 6.48, 30.73], [2.47, 8.5, 30.47], [2.8, 1.15, 40.74], [5.23, 9.18, 40.52], [5.21, 1.98, 39.35], [0.4, 0.32, 39.35], [5.23, 9.18, 37.76], [2.8, 1.15, 37.86], [0.38, 0.34, 36.33], [5.23, 1.96, 36.33], [2.8, 1.15, 34.84], [5.21, 9.16, 34.86], [5.29, 1.92, 33.44], [0.34, 0.43, 33.4], [5.12, 9.06, 31.9], [2.88, 1.2, 31.9], [0.31, 0.33, 30.72], [5.27, 1.95, 30.64]], "relaxed_positions_A": [[3.07, 9.54, 7.26], [0.56, 4.73, 7.26], [4.8, 2.71, 7.74], [6.1, 7.53, 7.74], [1.59, 7.39, 8.37], [2.05, 2.58, 8.38], [5.2, 0.22, 9.08], [5.7, 5.04, 9.08], [2.89, 5.04, 9.3], [0.75, 0.23, 9.3], [3.65, 7.98, 10.4], [7.25, 3.16, 10.4], [3.37, 1.86, 10.87], [0.26, 6.67, 10.87], [4.74, 4.83, 11.79], [6.17, 0.01, 11.79], [1.71, 9.29, 12.03], [1.93, 4.47, 12.03], [5.46, 2.44, 12.99], [5.45, 7.26, 12.99], [2.62, 6.88, 13.17], [1.02, 2.07, 13.17], [3.84, 0.25, 14.08], [7.06, 5.06, 14.08], [3.43, 3.76, 14.73], [0.21, 8.57, 14.73], [4.65, 6.75, 15.63], [6.25, 1.94, 15.63], [1.81, 1.56, 15.82], [1.82, 6.38, 15.82], [5.46, 4.35, 16.82], [5.45, 9.16, 16.82], [2.62, 8.79, 17.01], [1.02, 3.97, 17.01], [3.84, 2.15, 17.91], [7.06, 6.97, 17.91], [3.43, 5.66, 18.56], [0.21, 0.85, 18.56], [4.65, 8.66, 19.47], [6.25, 3.85, 19.47], [1.81, 3.47, 19.65], [1.82, 8.29, 19.65], [5.46, 6.25, 20.66], [5.45, 1.44, 20.66], [2.62, 1.07, 20.85], [1.02, 5.88, 20.85], [3.84, 4.06, 21.75], [7.06, 8.88, 21.75], [3.43, 7.57, 22.4], [0.21, 2.76, 22.4], [4.65, 0.94, 23.3], [6.25, 5.75, 23.3], [1.81, 5.38, 23.49], [1.82, 0.56, 23.49], [5.48, 8.16, 24.5], [5.42, 3.35, 24.48], [2.6, 2.98, 24.65], [1.05, 7.8, 24.69], [3.86, 5.96, 25.66], [7.04, 1.18, 25.6], [3.49, 9.47, 26.21], [0.2, 4.68, 26.16], [4.5, 2.86, 27.12], [6.4, 7.67, 27.12], [1.92, 7.39, 27.39], [1.73, 2.62, 27.3], [5.63, 0.51, 28.2], [5.41, 5.28, 28.22], [2.49, 4.88, 28.88], [1.14, 0.22, 28.58], [4.29, 7.82, 29.36], [6.83, 3.05, 29.21], [5.28, 4.36, 40.83], [0.44, 2.76, 40.61], [0.42, 5.19, 39.45], [2.88, 3.53, 39.45], [0.43, 2.76, 37.86], [5.28, 4.36, 37.95], [2.86, 3.55, 36.43], [0.43, 5.17, 36.42], [5.28, 4.35, 35.03], [0.45, 2.79, 34.89], [0.44, 5.18, 33.48], [2.86, 3.56, 33.45], [0.54, 2.92, 31.81], [5.3, 4.34, 32.21], [3.12, 3.47, 30.54], [0.84, 6.16, 29.84], [0.43, 7.57, 40.83], [2.86, 5.97, 40.61], [2.84, 8.4, 39.45], [5.31, 6.74, 39.45], [2.86, 5.97, 37.86], [0.43, 7.57, 37.95], [5.28, 6.76, 36.43], [2.86, 8.38, 36.42], [0.44, 7.59, 35.02], [2.84, 5.95, 34.93], [2.83, 8.38, 33.53], [5.26, 6.77, 33.55], [2.9, 5.97, 31.95], [0.47, 7.59, 32.16], [5.69, 6.51, 30.76], [2.53, 8.46, 30.61], [2.86, 1.15, 40.83], [5.28, 9.18, 40.61], [5.26, 1.98, 39.45], [0.46, 0.32, 39.45], [5.28, 9.18, 37.86], [2.86, 1.15, 37.95], [0.44, 0.34, 36.43], [5.28, 1.96, 36.42], [2.86, 1.17, 34.95], [5.27, 9.17, 34.94], [5.35, 1.94, 33.51], [0.39, 0.4, 33.48], [5.17, 9.08, 31.99], [2.9, 1.18, 32.01], [0.35, 0.31, 30.78], [5.26, 1.94, 30.69]], "largest_force_eV_per_A": 0.067}, "notes_on_the_results": {"warnings": ["The joined cell has rearranged, moving an atom of Pt in YPt₃ by 1.3 Å, and another search could end elsewhere."]}, "run_times": ["structure search with the learned potential PET-MAD and D3 (120 atoms): 338 s on 16 vCPUs (AMD EPYC).", "r²SCAN+rVV10 potentials and edges of a bulk crystal in our DFT code (12 atoms): 7 s on 16 vCPUs (AMD EPYC).", "HSE06 band edges of a bulk crystal in our DFT code (12 atoms): 9 s on 16 vCPUs (AMD EPYC).", "r²SCAN+rVV10 relaxation of a slab in our DFT code, 7 runs (48 to 120 atoms): 49 to 750 s each on 16 vCPUs (AMD EPYC, Intel Xeon).", "r²SCAN+rVV10 single point of a slab in our DFT code, 7 runs (48 to 120 atoms): 54 to 466 s each on 16 vCPUs (AMD EPYC, Intel Xeon)."]}